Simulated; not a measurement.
{"material": "F-43m SiC(111)B on I4₁/amd GdVO₄(110)", "family": "junctions of semiconductors and insulators", "design": {"substrate": "GdVO4", "film": "SiC", "fit": 1}, "method": "One abrupt interface between two stoichiometric slabs in vacuum, at 0 K, with the film strained to the substrate. Indices are on the axes of each space group's standard setting. Each crystal was relaxed beforehand in r²SCAN+rVV10 in VASP. The learned potential PET-MAD ranked its faces and endings, and with D3 chose the arrangement, and but for magnetic metals and some other magnets set the film's thinning and inner displacements and each slab's far face, which DFT holds as they are. r²SCAN+rVV10 in our DFT code (PAW, 480 eV, dipole correction) relaxed up to 6 Å on each side of the interface, and the same atoms of each slab alone, for up to three pairs of endings. The values are those of the pair whose joined cell has the lowest energy in that DFT, once their unlike far faces are allowed for. The joined cells have the same atoms, and what one far face costs more than another is taken from single points of the same method, on slabs as wide as one repeat of the ending, which have those far faces, as the potential relaxed them, under the same top. Band edges are those of the unstrained bulk crystals in HSE06, plus any spin–orbit shift, lined up by the atoms' potentials in each slab's middle, and followed to the interface along any field there. The spin–orbit shifts of GdVO₄ are from r²SCAN in VASP.", "check_against_measurements": {"summary": "The valence offsets were compared with published measurements on 103 pairs, whatever face was measured, and the conduction offsets on 40, many of them derived from measured gaps. They were 0.91 and 0.93 eV off (root mean square). Half of the valence offsets were within 0.38 eV, but 19 missed by over 1 eV, and the worst by 3.9 eV. Sorted afterwards, those with a face that is said to be made neutral by a partly filled plane, or with a warning of a field, did no better than predicting no change, and those with a gap of over 6 eV were about 1.2 eV off. The work and the dipole are unchecked. About a fifth of the library was added after this comparison: most of its magnets, ordered alloys and semimetals, every crystal of over 24 atoms, and those with Pr, Nd or a noble gas.", "properties": {"valence offset": {"bar": "missed, with a mean error in a change of 0.92 eV, against a bar of 0.35 and 1.76 for predicting no change", "least_change_taken_as_resolved": "0.95 eV"}, "conduction offset": {"bar": "missed, with a mean error in a change of 0.70 eV, against a bar of 0.35 and 1.42 for predicting no change", "least_change_taken_as_resolved": "0.95 eV"}}}, "known_limit": "Where our DFT code holds a lanthanide's 4f shell in the core, it uses pslibrary's PAW files with an added f projector. That projector was set by agreement with VASP, so a repeat in VASP isn't wholly independent. Our DFT code often warns that a k-mesh, which is shifted off Γ, lacks the crystal's symmetry. For 107 bulk crystals with that warning, the HSE06 gaps were within 0.1 eV of VASP's. Its effect on the slabs is untested.", "warnings": ["The 4f electrons of Gd are held in the core, as for a trivalent atom, by pslibrary's PAW files with an added f projector that was set by agreement with VASP.", "Nothing tests how far the two crystals would react in time, or whether this interface could be grown. Other faces, endings or oxygen contents can give very different values."], "caution": "Some of these results are doubtful; see the notes after them.", "substrate": {"formula": "GdVO4", "space_group": "I4_1/amd", "lattice_lengths_A": [7.159, 7.159, 6.317], "face": "(110)", "cells_in_the_ending": 1, "outer_planes_before_relaxing": "O₂, GdV at 0.9 Å, O₂ at 1.9 Å, O₂ at 2.5 Å", "on_the_relaxed_bare_face": "each element's outermost atom lies at a depth of 0.0 Å for O, 0.9 Å for V and 1.1 Å for Gd", "hse06_gap_eV": 4.46, "r2scan_rvv10_gap_without_spin_orbit_coupling_eV": 3.31, "spin_orbit_coupling_included": true, "bare_ionisation_energy_eV": 8.73, "bare_electron_affinity_eV": 4.27}, "film": {"formula": "SiC", "space_group": "F-43m", "lattice_lengths_A": [4.35, 4.35, 4.35], "face": "(111)B", "cells_in_the_ending": 4, "outer_planes_before_relaxing": "Si, C₄ at 1.9 Å, Si₄ at 2.5 Å", "on_the_relaxed_bare_face": "each element's outermost atom lies at a depth of 0.0 Å for Si and 0.9 Å for C", "note": "The lattice lengths are the unstrained crystal's, and the bare levels the strained film's.", "hse06_gap_eV": 2.22, "r2scan_rvv10_gap_without_spin_orbit_coupling_eV": 1.68, "spin_orbit_coupling_included": false, "bare_ionisation_energy_eV": 5.69, "bare_electron_affinity_eV": 3.47}, "fit": "4 cells of SiC(111)B on 1 of GdVO₄(110), with [1-10] along [1-1-1], in 32.0 Å² and 120 atoms; the film is strained by +2.7% and −5.0% in the plane and +0.3% along its normal", "values": {"valence_offset_eV": 3.03, "conduction_offset_eV": 0.8, "work_of_separation_J_per_m2": 1.44, "shortest_distance_across_A": 1.65, "interface_dipole_eV": 0.0, "alignment": "staggered (type II), with the lower conduction edge in GdVO₄ and the higher valence edge in SiC"}, "standard_errors": {"valence_offset_eV": 0.12, "conduction_offset_eV": 0.12, "interface_dipole_eV": 0.12}, "definitions": {"valence_offset_eV": "The film's valence edge less the substrate's.", "conduction_offset_eV": "The film's conduction edge less the substrate's.", "work_of_separation_J_per_m2": "The energy to part the interface into two relaxed slabs, with the film still strained.", "shortest_distance_across_A": "The shortest distance between an atom of the substrate and one of the film.", "interface_dipole_eV": "How far joining raises the film's levels against the substrate's, from where a common vacuum level puts them.", "standard_errors": "Rough allowances for tied endings, a field in a slab, charge in r²SCAN's bands or a semimetal's gap on the k-mesh. They aren't statistical, and leave out the method's own error."}, "search": ["the learned potential PET-MAD, with D3's dispersion, relaxed 32 placings of 2 pairs of endings, and has a work of separation of 1.60 J/m² for this one", "GdVO₄ ends, before relaxing and in one cell of its face, in O₂, GdV at 0.9 Å, O₂ at 1.9 Å, O₂ at 2.5 Å", "SiC(111)B is made neutral by a partly filled outer plane, and ends, before relaxing and in 4 cells of its face, in Si, C₄ at 1.9 Å, Si₄ at 2.5 Å", "the potential has no spin, and was given Y in place of Gd"], "other_endings": ["in the same DFT with SiC ending in C₃, Si₄ at 0.6 Å, C₄ at 2.5 Å, which ranks 0.51 J/m² behind: valence offset +2.43 eV, conduction offset +0.19 eV, dipole +1.02 eV and work of separation 1.92 J/m², with a bare ionisation energy of 7.32 eV for SiC and C–O nearest across (its joined cell's furthest atom, of Si, moved 0.37 Å; less sure, for a field in a slab, next to no gap in the joined cell and states deep in a bare slab's gap)"], "bonding": "shortest distance across 1.65 Å (Si–O, the film's atom first); contacts within 1.17 times their covalent radii and 0.7 Å of both atoms' shortest: Si–O 6.3 per nm² at 1.65–1.66 Å, C–V 3.1 per nm² at 2.31 Å, C–Gd 3.1 per nm² at 2.69 Å", "structure": {"cell_A": [[5.967, 0.0, 0.0], [-2.623, 5.359, 0.0], [0.0, 0.0, 56.0]], "symbols": "O O Gd V O O O O Gd V O O O O Gd V O O O O Gd V O O O O Gd V O O O O Gd V O O O O Gd V O O O O Gd V O O Si Si Si C C C C Si Si Si Si C C C C Si Si Si Si C C C C Si Si Si Si C C C C Si Si Si Si C C C C Si Si Si Si C C C C Si Si Si Si C C C C Si Si Si Si C C C C Si Si Si Si C C C C Si", "substrate_atoms": 48, "positions_from_the_learned_potential_A": [[4.64, 1.23, 7.19], [-1.29, 4.13, 7.19], [2.98, 0.0, 8.29], [-1.31, 2.68, 8.06], [3.22, 2.31, 9.0], [0.12, 3.05, 9.01], [1.38, 0.43, 9.75], [1.96, 4.94, 9.76], [1.67, 2.68, 10.62], [-0.0, 0.0, 10.67], [-0.2, 1.41, 11.59], [3.54, 3.94, 11.58], [0.55, 3.94, 12.22], [2.79, 1.42, 12.22], [-1.31, 2.68, 13.14], [2.98, -0.0, 13.14], [-1.01, 4.93, 14.07], [4.35, 0.43, 14.07], [3.04, 3.11, 14.74], [0.3, 2.25, 14.74], [0.0, 0.0, 15.67], [1.67, 2.68, 15.67], [1.46, 4.1, 16.61], [1.88, 1.26, 16.61], [4.87, 1.26, 17.28], [-1.52, 4.1, 17.28], [2.98, -0.0, 18.21], [-1.31, 2.68, 18.21], [3.29, 2.25, 19.14], [0.06, 3.11, 19.14], [1.37, 0.43, 19.81], [1.98, 4.93, 19.81], [1.67, 2.68, 20.74], [0.0, -0.0, 20.74], [-0.2, 1.43, 21.68], [3.54, 3.93, 21.68], [0.61, 3.92, 22.34], [2.75, 1.41, 22.34], [4.62, 2.68, 23.24], [0.39, 5.35, 23.23], [-1.02, 4.82, 24.08], [4.44, 0.51, 24.05], [3.01, 3.14, 25.11], [0.18, 2.29, 25.16], [-2.56, 5.29, 25.6], [1.55, 2.75, 26.03], [1.25, 4.59, 26.17], [2.09, 0.99, 26.15], [4.45, 2.06, 48.81], [1.55, 2.05, 48.79], [0.19, 4.79, 48.81], [1.35, 0.34, 48.51], [4.33, 0.31, 48.51], [3.0, 2.98, 48.51], [0.04, 2.99, 48.54], [4.3, 0.34, 46.62], [1.3, 0.33, 46.63], [-0.0, 3.02, 46.55], [2.98, 3.03, 46.63], [-1.48, 3.94, 45.99], [1.51, 3.94, 45.98], [2.83, 1.25, 45.97], [-0.16, 1.25, 45.98], [1.48, 3.96, 44.09], [-1.5, 3.96, 44.09], [-0.19, 1.28, 44.09], [2.79, 1.28, 44.09], [4.32, 2.19, 43.45], [1.33, 2.19, 43.45], [0.02, 4.87, 43.45], [3.0, 4.87, 43.45], [1.36, 2.17, 41.57], [4.34, 2.17, 41.57], [3.03, 4.85, 41.57], [0.05, 4.85, 41.57], [4.2, 0.4, 40.93], [1.21, 0.4, 40.93], [-0.1, 3.08, 40.93], [2.88, 3.08, 40.93], [1.24, 0.38, 39.05], [4.22, 0.38, 39.05], [2.91, 3.06, 39.05], [-0.07, 3.06, 39.05], [1.45, 3.97, 38.41], [-1.53, 3.97, 38.41], [-0.22, 1.29, 38.41], [2.76, 1.29, 38.41], [-1.5, 3.96, 36.53], [1.48, 3.96, 36.53], [2.79, 1.28, 36.53], [-0.19, 1.28, 36.53], [1.33, 2.19, 35.89], [4.32, 2.19, 35.89], [3.0, 4.87, 35.89], [0.02, 4.87, 35.89], [4.34, 2.17, 34.01], [1.36, 2.17, 34.01], [0.05, 4.85, 34.01], [3.03, 4.85, 34.01], [1.21, 0.4, 33.37], [4.2, 0.4, 33.37], [2.88, 3.08, 33.37], [-0.1, 3.08, 33.37], [4.17, 0.44, 31.49], [1.16, 0.39, 31.48], [-0.13, 3.09, 31.47], [2.86, 3.12, 31.51], [-1.6, 3.98, 30.79], [1.4, 4.03, 30.89], [2.67, 1.36, 30.95], [-0.28, 1.34, 30.82], [1.4, 4.07, 29.01], [-1.66, 3.97, 28.8], [-0.32, 1.33, 28.87], [2.55, 1.43, 29.13], [4.07, 2.06, 28.24], [1.17, 2.37, 28.29], [-0.11, 5.01, 28.52], [2.9, 4.96, 28.28], [3.3, 0.45, 27.11]], "relaxed_positions_A": [[4.64, 1.23, 7.19], [-1.29, 4.13, 7.19], [2.98, 0.0, 8.29], [-1.31, 2.68, 8.06], [3.22, 2.31, 9.0], [0.12, 3.05, 9.01], [1.38, 0.43, 9.75], [1.96, 4.94, 9.76], [1.67, 2.68, 10.62], [-0.0, 0.0, 10.67], [-0.2, 1.41, 11.59], [3.54, 3.94, 11.58], [0.55, 3.94, 12.22], [2.79, 1.42, 12.22], [-1.31, 2.68, 13.14], [2.98, 0.0, 13.14], [-1.01, 4.93, 14.07], [4.35, 0.43, 14.07], [3.04, 3.11, 14.74], [0.3, 2.25, 14.74], [0.0, 0.0, 15.67], [1.67, 2.68, 15.67], [1.46, 4.1, 16.61], [1.88, 1.26, 16.61], [4.87, 1.26, 17.28], [-1.52, 4.1, 17.28], [2.98, 0.0, 18.21], [-1.31, 2.68, 18.21], [3.29, 2.25, 19.14], [0.06, 3.11, 19.14], [1.37, 0.43, 19.81], [1.98, 4.93, 19.81], [1.67, 2.68, 20.74], [0.0, 0.0, 20.74], [-0.21, 1.42, 21.66], [3.55, 3.94, 21.67], [0.61, 3.92, 22.34], [2.76, 1.41, 22.35], [4.62, 2.69, 23.3], [0.4, 5.35, 23.25], [-1.0, 4.85, 24.09], [4.45, 0.49, 24.07], [3.03, 3.15, 25.12], [0.17, 2.3, 25.18], [-2.55, 5.3, 25.68], [1.55, 2.75, 26.06], [1.25, 4.58, 26.17], [2.13, 1.01, 26.13], [4.44, 2.07, 48.83], [1.53, 2.06, 48.81], [0.18, 4.8, 48.83], [1.33, 0.35, 48.53], [4.32, 0.32, 48.53], [2.98, 2.99, 48.53], [0.02, 3.0, 48.56], [4.29, 0.35, 46.64], [1.29, 0.34, 46.65], [-0.02, 3.03, 46.57], [2.97, 3.04, 46.65], [-1.49, 3.95, 46.0], [1.5, 3.95, 46.0], [2.81, 1.26, 45.99], [-0.17, 1.26, 46.0], [1.47, 3.97, 44.11], [-1.52, 3.97, 44.11], [-0.21, 1.29, 44.11], [2.78, 1.29, 44.11], [4.3, 2.2, 43.47], [1.32, 2.2, 43.47], [0.01, 4.88, 43.47], [2.99, 4.88, 43.47], [1.35, 2.18, 41.59], [4.33, 2.18, 41.59], [3.02, 4.86, 41.59], [0.03, 4.86, 41.59], [4.18, 0.41, 40.95], [1.2, 0.41, 40.95], [-0.11, 3.09, 40.95], [2.87, 3.09, 40.95], [1.23, 0.39, 39.07], [4.21, 0.39, 39.07], [2.9, 3.07, 39.07], [-0.09, 3.07, 39.07], [1.44, 3.98, 38.43], [-1.54, 3.98, 38.43], [-0.23, 1.3, 38.43], [2.75, 1.3, 38.43], [-1.52, 3.97, 36.55], [1.47, 3.97, 36.55], [2.78, 1.29, 36.55], [-0.21, 1.29, 36.55], [1.32, 2.2, 35.91], [4.3, 2.2, 35.91], [2.99, 4.88, 35.91], [0.01, 4.88, 35.91], [4.33, 2.18, 34.03], [1.35, 2.18, 34.03], [0.03, 4.86, 34.03], [3.02, 4.86, 34.03], [1.2, 0.41, 33.39], [4.18, 0.41, 33.39], [2.87, 3.09, 33.39], [-0.11, 3.09, 33.39], [4.15, 0.44, 31.51], [1.15, 0.4, 31.49], [-0.14, 3.1, 31.49], [2.84, 3.13, 31.53], [-1.61, 3.98, 30.81], [1.38, 4.03, 30.9], [2.66, 1.37, 30.96], [-0.29, 1.34, 30.84], [1.37, 4.08, 29.02], [-1.68, 3.98, 28.84], [-0.33, 1.33, 28.91], [2.54, 1.43, 29.15], [4.07, 2.06, 28.25], [1.16, 2.38, 28.3], [-0.14, 5.02, 28.51], [2.88, 4.96, 28.3], [3.32, 0.46, 27.12]], "largest_force_eV_per_A": 0.029}, "notes_on_the_results": {"warnings": ["The slab of SiC carries a field, by which its levels are put 0.77 eV higher at the interface than in its middle. The values are less sure for that.", "Alone, the slab of SiC has states deep in its gap, as a face that isn't fully reconstructed does. Its bare levels, the dipole and the work may therefore be far from a real surface's, and so may the line-up where the crystals hardly bond.", "The joined cell has rearranged, moving an atom of Si in SiC by 1.3 Å, and another search could end elsewhere.", "Alone, the slab of SiC has rearranged, moving an atom of Si by 2.0 Å. Its bare levels are that slab's, and the work is measured against it.", "The comparison with measurements ranked the pairs of endings by their works of separation less the learned potential's costs of cutting their faces, and wasn't repeated with this ranking."]}, "run_times": ["structure search with the learned potential PET-MAD and D3 (120 atoms): 333 s on 16 vCPUs (Intel Xeon).", "r²SCAN+rVV10 potentials and edges of a bulk crystal in our DFT code (12 atoms): 6 s on 16 vCPUs (AMD EPYC).", "HSE06 band edges of a bulk crystal in our DFT code (12 atoms): 31 s on 16 vCPUs (AMD EPYC).", "r²SCAN+rVV10 potentials and edges of a bulk crystal in our DFT code (2 atoms): 6 s on 16 vCPUs (Intel Xeon).", "HSE06 band edges of a bulk crystal in our DFT code (2 atoms): 8 s on 16 vCPUs (Intel Xeon).", "r²SCAN+rVV10 relaxation of a slab in our DFT code, 3 runs (48 to 120 atoms): 144 to 2,712 s each on 16 vCPUs (AMD EPYC).", "r²SCAN+rVV10 single point of a slab in our DFT code, 3 runs (48 to 120 atoms): 56 to 804 s each on 16 vCPUs (AMD EPYC, Intel Xeon).", "r²SCAN+rVV10 relaxation of a slab in our DFT code, 2 runs (72 atoms): 87 to 90 s each on 16 vCPUs (AMD EPYC).", "r²SCAN+rVV10 single point of a slab in our DFT code, 2 runs (72 atoms): 28 to 35 s each on 16 vCPUs (AMD EPYC).", "r²SCAN+rVV10 single points of two or three slabs that differ in their far faces, for the ranking, in our DFT code (72 to 80 atoms): 228 s on 16 vCPUs (Intel Xeon).", "HSE06 band edges of GdVO₄, at listed points and over the zone, in our DFT code (12 atoms): 28 s on 16 vCPUs (Intel Xeon).", "HSE06 band edges of SiC, at listed points and over the zone, in our DFT code (2 atoms): 7 s on 16 vCPUs (Intel Xeon)."]}